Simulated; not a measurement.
{"formula": "Ti3Pt4Si4", "space_group": "Immm", "property": "Bader charges", "method": {"name": "r²SCAN, with Bader's analysis of the density", "program": "our DFT code", "known_error": "In our tests on over 100 crystals, our DFT code's and VASP's mean charges of an element differed by 0.01 e in the median, and by about 0.3 e at most, in perchlorates, where our DFT code's match a calculation with all the electrons."}, "notes": ["Sites are numbered by element in the order of the structure's list, and are given only where an element's atoms differ by 0.05 e or more.", "A Bader charge is not an oxidation state: in a salt it's usually smaller, and in an alloy it also counts how the atoms share the space.", "Our own script averages the atoms' charges, and gives any maximum of the density on a bond between two like atoms of a non-metal or metalloid to those atoms.", "Electrons between the atoms, as in an electride, count as an atom's unless the density has a maximum there.", "The values leave out spin–orbit coupling.", "The remaining notes are on the crystal's structure and ground state.", "r²SCAN can give a metal moments that are too large, or that the real one lacks, and can choose the wrong order."], "structure": {"cell": {"a": 3.88, "b": 6.793, "c": 12.68}, "sites": [["Ti", "2a", 0, 0, 0], ["Ti", "4j", 0.5, 0, 0.3864], ["Pt", "8l", 0, 0.2942, 0.3291], ["Si", "4h", 0, 0.1779, 0.5], ["Si", "4i", 0, 0, 0.218]], "relaxed_in": "r²SCAN", "starting_structure": "a guess, made by putting other elements into a known structure and scaling its cell"}, "values": {"mean_charges_e": {"Ti": 1.44, "Pt": -1.66, "Si": 0.58}, "charges_of_unlike_sites_e": {"Si1": 0.19, "Si2": 0.97}, "mean_basin_volumes_Å3": {"Ti": 10.8, "Pt": 21.5, "Si": 12.2}}, "ground_state": {"method": "r²SCAN", "program": "our DFT code", "energy_above_hull_meV_per_atom": 99, "magnetic_order": "antiferromagnetic"}, "run_times": {"this_property": ["Our DFT code, r²SCAN single point with Bader charges (22 atoms, 280 k-points, spin-polarised): 1.7 min on 16 vCPUs (AMD EPYC)."]}}